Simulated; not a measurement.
{"title": "F dissolved in hexagonal NbN, between its sites and at its vacancies", "series": ["F in conducting nitrides, at vacancies", "F in conducting nitrides, between the sites", "Light impurities in hexagonal NbN, at N vacancies", "Light impurities in hexagonal NbN, at Nb vacancies", "Light impurities in hexagonal NbN, between the sites"], "method": "Plane-wave PAW DFT in VASP 6.6.1, in a neutral periodic cell of the ideal crystal, of fixed size, with no spin–orbit coupling. The supercells have no spin, though PBEsol tested the guest's main structures for a moment. The learned potentials PET-OMat-S 1.0 and PET-MAD-S 1.6 proposed structures and shaped the optimiser's steps, and give none of the values. r²SCAN relaxed them with quicker settings: a coarse 2×2×2 k-mesh, a smearing of 0.2 eV, a cutoff of 400 eV, and softer PAW datasets, some with fewer semicore shells. Those also gave the guest's force constants, by central differences with the host held still. Its final energies are single points at 500 eV, with the recommended or harder datasets, on a 5×5×5 mesh in the coarse mesh's density (Harris's energy), extrapolated from a smearing of 0.1 eV to none. For those each structure was given any symmetry that it had within 0.1 Å, and stretched to those datasets' lattice, which was relaxed at 800 eV. r²SCAN+rVV10, PBEsol and RPBE gave single points at those structures on the coarse mesh, stretched to each one's own lattice (for r²SCAN+rVV10 only to first order, by the pressure), and take r²SCAN's correction for the mesh and its force constants. Each relaxed its own gases and elements.", "search": "Each potential relaxed the guest from starts all over the crystal and within 2.8 Å of each vacancy, and shook the lowest forms. Forms with a neighbour of another element in the vacancy, and the guest at that neighbour's site, were also sought. r²SCAN screened the unlike low ones by single points, and relaxed the likeliest. A lower form can be missed, and the guest meets no other defect or guest. Twenty random cases were searched again, harder and from another seed but with the same potentials. They gave no lower interstitial, and one trap that was 0.04 eV lower. ", "definitions": "A solution energy is that of putting one guest atom in the crystal, in the lowest form found, and is positive where that costs energy. It's static unless it has the zero-point energies, of the guest and the gas alone. At a vacancy the guest may take the empty site or lie beside it, and the removed atom joins its own pure element (N₂ gas; body-centred cubic Nb), so those energies are lower in a crystal that is poor in that element, and the sites are not for one equilibrium. A binding energy is that gained when an interstitial guest meets a vacancy that is already there. A solubility is the guests per host atom in equilibrium with 1 bar of each named gas, for an ideal gas and guests that don't meet. Above about −2 it only says how far the guest's activity must fall for the solution to be dilute, and any compound that the guest forms with the host would cap it. Values at a temperature count the guest's own harmonic vibrations and its equivalent places, but not the host's vibrations, expansion, melting or changes of phase, which can be worth a decade or two. A relaxation volume is the defect's swelling of the crystal at a fixed shape: the rise in the cell's pressure times its volume, over the bulk modulus for an even scaling of the perfect crystal. A free crystal's can differ much where the crystal is anisotropic or its atoms shift under pressure, and a small one even in sign. The strain energy is roughly what the even swelling would release, and hasn't been taken off.", "known_errors": "We found no sound measurement for this sort of guest and host, so these values are unchecked. In tests, a still finer mesh moved solution and binding energies by up to 0.07 eV (6%) in eight cases, harder datasets at 600 eV by up to 0.04 eV (1%) in six, and a self-consistent density moved five solution energies by up to 0.03 eV (1%). Seventeen metals' vacancies were within 3% of a second program's. The fine mesh's own correction can be 0.6 eV (20 to 60%), so the other methods, which borrow it, aren't wholly independent. The cell's size wasn't tested. Relaxation volumes come from the coarse mesh, and were up to 12% off for five interstitials, and probably about 20% for copper's vacancy, though one doubtful test gave 50%.", "host": {"name": "hexagonal NbN", "structure": "WC type", "space_group": "P-6m2 (187)", "r²SCAN lattice constants, Å": [2.952, 2.952, 2.875], "r²SCAN bulk modulus, under a uniform stretch with no relaxation, GPa": 333, "supercell": "128 sites, about 12 Å or more from their images", "formation energy, eV per atom": {"r²SCAN": -1.34, "r²SCAN+rVV10": -1.41, "PBEsol": -1.35, "RPBE": -0.97}, "r²SCAN mean Bader charges, e": {"Nb": 1.58, "N": -1.58}}, "forms": {"as an interstitial": {"solution energy, eV": {"from F₂ gas": {"static": {"r²SCAN": 0.41, "r²SCAN+rVV10": 0.34, "PBEsol": 0.94, "RPBE": 1.15}, "with zero-point energies": {"r²SCAN": 0.49, "r²SCAN+rVV10": 0.42, "PBEsol": 1.02, "RPBE": 1.23}}, "from HF, leaving H₂": {"static": {"r²SCAN": 3.24, "r²SCAN+rVV10": 3.17, "PBEsol": 3.74, "RPBE": 3.84}, "with zero-point energies": {"r²SCAN": 3.24, "r²SCAN+rVV10": 3.16, "PBEsol": 3.74, "RPBE": 3.84}}}, "agreement": "r²SCAN, r²SCAN+rVV10, PBEsol and RPBE put the static solution energy from F₂ gas from 0.34 to 1.15 eV, a spread of 198% of r²SCAN's value.", "log₁₀ of the solubility in this form": {"under F₂": {"100 °C": {"r²SCAN": -11.5, "r²SCAN+rVV10": -10.5, "PBEsol": -18.5, "RPBE": -21.4}, "400 °C": {"r²SCAN": -8.6, "r²SCAN+rVV10": -8.1, "PBEsol": -12.6, "RPBE": -14.1}, "800 °C": {"r²SCAN": -7.3, "r²SCAN+rVV10": -7.0, "PBEsol": -9.8, "RPBE": -10.8}}, "under HF and H₂": {"100 °C": {"r²SCAN": -48.9, "r²SCAN+rVV10": -47.9, "PBEsol": -55.6, "RPBE": -57.1}, "400 °C": {"r²SCAN": -29.5, "r²SCAN+rVV10": -29.0, "PBEsol": -33.3, "RPBE": -34.1}, "800 °C": {"r²SCAN": -20.5, "r²SCAN+rVV10": -20.2, "PBEsol": -22.9, "RPBE": -23.4}}}, "r²SCAN's lowest form": {"form": "The guest lies 1.72 Å from the nearest site, which is one of Nb.", "guest's nearest atoms' distances, Å": {"Nb": [1.94, 1.94, 1.94], "N": [2.35, 2.35, 2.35, 2.35, 2.35, 2.35]}, "guest's Bader charge, e": -0.72, "guest's Bader volume, Å³": 6.6, "quanta of the guest's vibrations, meV": [37, 93, 93], "relaxation volume, Å³": 10.3, "strain energy of the fixed cell, eV": 0.08, "atoms around the guest (x y z from it, Å)": "Nb -1.68 -0.97 0.00; Nb 1.68 -0.97 0.00; Nb 0.00 1.94 0.00; N -1.57 0.90 1.50; N -1.57 0.90 -1.50; N 1.57 0.90 1.50; N 1.57 0.90 -1.50; N 0.00 -1.81 1.50; N 0.00 -1.81 -1.50; Nb -1.49 -0.86 2.89; Nb -1.49 -0.86 -2.89; Nb 1.49 -0.86 2.89; Nb 1.49 -0.86 -2.89; Nb 0.00 1.72 2.89; Nb 0.00 1.72 -2.89; Nb -2.99 1.72 0.00; Nb 2.99 1.72 0.00; Nb 0.00 -3.45 0.00"}}, "at the N vacancy": {"lone vacancy's formation energy, eV": {"r²SCAN": 4.63, "r²SCAN+rVV10": 4.84, "PBEsol": 4.67, "RPBE": 3.76}, "solution energy, with the making of the vacancy, eV": {"from F₂ gas": {"static": {"r²SCAN": 1.21, "r²SCAN+rVV10": 1.29, "PBEsol": 1.79, "RPBE": 1.37}, "with zero-point energies": {"r²SCAN": 1.24, "r²SCAN+rVV10": 1.32, "PBEsol": 1.82, "RPBE": 1.41}}, "from HF, leaving H₂": {"static": {"r²SCAN": 4.03, "r²SCAN+rVV10": 4.11, "PBEsol": 4.59, "RPBE": 4.07}, "with zero-point energies": {"r²SCAN": 3.98, "r²SCAN+rVV10": 4.06, "PBEsol": 4.54, "RPBE": 4.03}}}, "binding energy, eV": {"static": {"r²SCAN": 3.84, "r²SCAN+rVV10": 3.9, "PBEsol": 3.82, "RPBE": 3.54}, "with zero-point energies": {"r²SCAN": 3.89, "r²SCAN+rVV10": 3.95, "PBEsol": 3.87, "RPBE": 3.58}}, "agreement": "r²SCAN, r²SCAN+rVV10, PBEsol and RPBE put the static binding energy from 3.54 to 3.90 eV, a spread of 9% of r²SCAN's value.", "log₁₀ of the vacancies per host atom that would trap half of the guests": {"100 °C": {"r²SCAN": -53.0, "r²SCAN+rVV10": -53.8, "PBEsol": -52.8, "RPBE": -48.9}, "400 °C": {"r²SCAN": -29.7, "r²SCAN+rVV10": -30.2, "PBEsol": -29.6, "RPBE": -27.4}, "800 °C": {"r²SCAN": -19.0, "r²SCAN+rVV10": -19.2, "PBEsol": -18.9, "RPBE": -17.5}}, "in r²SCAN": {"form": "The guest is on a site of N, 0.0 Å from its centre.", "guest's nearest atoms' distances, Å": {"Nb": [2.32, 2.32, 2.32, 2.32, 2.32, 2.32], "N": [2.9, 2.9, 2.95, 2.95, 2.95, 2.95, 2.95, 2.95]}, "guest's Bader charge, e": -0.82, "guest's Bader volume, Å³": 8.6, "quanta of the guest's vibrations, meV": [43, 43, 44], "relaxation volume, Å³": 3.1, "strain energy of the fixed cell, eV": 0.01, "atoms around the guest (x y z from it, Å)": "Nb 0.00 -1.77 -1.50; Nb 0.00 -1.77 1.50; Nb -1.53 0.88 -1.50; Nb -1.53 0.88 1.50; Nb 1.53 0.88 -1.50; Nb 1.53 0.88 1.50; N 0.00 0.00 2.90; N 0.00 0.00 -2.90; N 2.95 0.01 0.00; N -2.95 0.01 0.00; N -1.49 2.55 0.00; N 1.49 2.55 0.00; N 1.46 -2.56 0.00; N -1.46 -2.56 0.00"}}, "at the Nb vacancy": {"lone vacancy's formation energy, eV": {"r²SCAN": 3.68, "r²SCAN+rVV10": 3.89, "PBEsol": 3.69, "RPBE": 3.07}, "solution energy, with the making of the vacancy, eV": {"from F₂ gas": {"static": {"r²SCAN": 1.35, "r²SCAN+rVV10": 1.44, "PBEsol": 1.64, "RPBE": 1.44}, "with zero-point energies": {"r²SCAN": 1.41, "r²SCAN+rVV10": 1.49, "PBEsol": 1.69, "RPBE": 1.5}}, "from HF, leaving H₂": {"static": {"r²SCAN": 4.18, "r²SCAN+rVV10": 4.26, "PBEsol": 4.44, "RPBE": 4.13}, "with zero-point energies": {"r²SCAN": 4.15, "r²SCAN+rVV10": 4.23, "PBEsol": 4.41, "RPBE": 4.11}}}, "binding energy, eV": {"static": {"r²SCAN": 2.74, "r²SCAN+rVV10": 2.8, "PBEsol": 2.99, "RPBE": 2.78}, "with zero-point energies": {"r²SCAN": 2.76, "r²SCAN+rVV10": 2.82, "PBEsol": 3.02, "RPBE": 2.8}}, "agreement": "r²SCAN, r²SCAN+rVV10, PBEsol and RPBE put the static binding energy from 2.74 to 2.99 eV, a spread of 9% of r²SCAN's value.", "log₁₀ of the vacancies per host atom that would trap half of the guests": {"100 °C": {"r²SCAN": -38.1, "r²SCAN+rVV10": -38.9, "PBEsol": -41.6, "RPBE": -38.7}, "400 °C": {"r²SCAN": -21.6, "r²SCAN+rVV10": -22.0, "PBEsol": -23.5, "RPBE": -21.9}, "800 °C": {"r²SCAN": -13.9, "r²SCAN+rVV10": -14.2, "PBEsol": -15.1, "RPBE": -14.1}}, "in r²SCAN": {"form": "The guest lies 1.24 Å from the nearest site, which is one of Nb. Site with no atom of its own within 0.7 Å: Nb (1.2 Å from the guest).", "guest's nearest atoms' distances, Å": {"Nb": [2.02, 2.02], "N": [2.32, 2.32, 2.32, 2.32]}, "guest's Bader charge, e": -0.71, "guest's Bader volume, Å³": 8.8, "quanta of the guest's vibrations, meV": [43, 55, 75], "relaxation volume, Å³": 0.2, "strain energy of the fixed cell, eV": 0.0, "atoms around the guest (x y z from it, Å)": "Nb 1.54 -1.30 0.00; Nb -1.54 -1.30 0.00; N 1.67 0.35 1.56; N 1.67 0.35 -1.56; N -1.67 0.35 1.56; N -1.67 0.35 -1.56; N 0.00 -2.20 1.46; N 0.00 -2.20 -1.46; Nb 0.00 1.25 2.77; Nb 0.00 1.25 -2.77; Nb 2.96 1.21 0.00; Nb -2.96 1.21 0.00; N 0.00 3.07 1.49; N 0.00 3.07 -1.49"}}}, "run_times": ["a perfect crystal, relaxed in r²SCAN in VASP, 3 runs (1 to 2 atoms): 56 to 270 s each on 32 vCPUs (AMD EPYC).", "a perfect crystal, relaxed in PBEsol in VASP, 2 runs (1 to 2 atoms): 43 to 106 s each on 32 vCPUs (AMD EPYC).", "a perfect crystal, relaxed in RPBE in VASP, 2 runs (1 to 2 atoms): 41 to 94 s each on 32 vCPUs (AMD EPYC).", "a perfect crystal, relaxed in r²SCAN+rVV10 in VASP, 2 runs (1 to 2 atoms): 102 to 156 s each on 32 vCPUs (AMD EPYC).", "a reference gas, relaxed in r²SCAN in VASP, with its vibrations, 4 runs (2 atoms): 197 to 355 s each on 16 vCPUs (AMD EPYC, Intel Xeon).", "a reference gas, relaxed in PBEsol in VASP, with its vibrations, 4 runs (2 atoms): 131 to 195 s each on 16 vCPUs (AMD EPYC, Intel Xeon).", "a reference gas, relaxed in RPBE in VASP, with its vibrations, 4 runs (2 atoms): 90 to 185 s each on 16 vCPUs (AMD EPYC).", "a reference gas, relaxed in r²SCAN+rVV10 in VASP, with its vibrations, 4 runs (2 atoms): 550 to 1,448 s each on 16 vCPUs (AMD EPYC).", "single points in r²SCAN and r²SCAN+rVV10 in VASP, with Bader charges by critic2, and r²SCAN's levels on the fine mesh, 8 runs (127 to 129 atoms): 3,062 to 13,838 s each on 32 vCPUs (AMD EPYC, Intel Xeon).", "a PBEsol single point in VASP, on the coarse mesh, 8 runs (127 to 129 atoms): 847 to 1,380 s each on 16 vCPUs (AMD EPYC, Intel Xeon).", "a RPBE single point in VASP, on the coarse mesh, 8 runs (127 to 129 atoms): 1,015 to 2,000 s each on 16 vCPUs (AMD EPYC, Intel Xeon).", "a search for forms and paths with the learned potential PET-OMat-S 1.0, which only proposes structures (129 atoms): 763 s on 8 vCPUs (AMD EPYC).", "a search for forms and paths with the learned potential PET-MAD-S 1.6, which only proposes structures (129 atoms): 1,327 s on 8 vCPUs (AMD EPYC).", "the choice of the next runs, with any further paths from the learned potential PET-OMat-S 1.0, 5 runs: 1 to 29 s each on 4 vCPUs (AMD EPYC, Intel Xeon).", "a r²SCAN single point in VASP, to screen a proposed structure, 12 runs (128 to 129 atoms): 634 to 1,149 s each on 16 vCPUs (AMD EPYC, Intel Xeon).", "a r²SCAN relaxation in VASP, with the guest's force constants, 3 runs (128 to 129 atoms): 2,458 to 4,130 s each on 32 vCPUs (AMD EPYC, Intel Xeon).", "a r²SCAN search for a saddle in VASP, with the guest's force constants and a descent to its ends, 3 runs (129 atoms): 2,555 to 9,569 s each on 32 vCPUs (AMD EPYC).", "PBEsol single points in VASP, with and without spin, 4 runs (128 to 129 atoms): 2,012 to 3,675 s each on 16 vCPUs (AMD EPYC, Intel Xeon).", "a search for single sites' forms with the learned potential PET-MAD-S 1.6, which only proposes structures, 2 runs (127 atoms): 447 to 590 s each on 4 vCPUs (AMD EPYC, Intel Xeon).", "a search for single sites' forms with the learned potential PET-OMat-S 1.0, which only proposes structures, 2 runs (127 atoms): 361 to 445 s each on 4 vCPUs (AMD EPYC).", "a r²SCAN relaxation in VASP, 2 runs (127 atoms): 1,108 to 2,052 s each on 32 vCPUs (AMD EPYC).", "a search for the guest's forms at a vacancy with the learned potential PET-OMat-S 1.0, which only proposes structures, 4 runs (128 atoms): 116 to 210 s each on 8 vCPUs (AMD EPYC).", "a search for the guest's forms at a vacancy with the learned potential PET-MAD-S 1.6, which only proposes structures, 2 runs (128 atoms): 232 to 265 s each on 8 vCPUs (AMD EPYC)."]}